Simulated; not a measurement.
{"property": "energy of slip along a plane", "host": "TaSi2", "host_structure": "C40", "slip": "slip by [0 0 0 1] on (0 1 -1 0)", "series": ["The slip by [0 0 0 1] on (0 1 -1 0) in C40 crystals", "Slip in C40 TaSi2"], "definition": "It's the generalised stacking-fault energy: the excess over the perfect crystal, for each unit of area, as the crystal above a plane slips on that below. Its highest value is the unstable fault energy, and isn't a dislocation's Peierls barrier. On the straight path the atoms and the cell relax only along the normal. Its second half mirrors its first. On the free path they also relax sideways, at right angles to the vector. No atom relaxes along the vector, and the plane keeps its smallest cell, so a lower route may exist. This slip was chosen for its wide gap and short vector, and needn't be one that the crystal uses. Where the plane has unlike gaps between its layers of atoms, the curve is for one of them, which the structure shows.", "method": "r²SCAN, with plane waves and PAW, in a leaning periodic cell of 45 atoms with no vacuum, and one slip plane in its 21 Å. The learned potential PET-MAD mapped 187 shifts, up to 2.3 Å to either side of the straight path, in each of 2 gaps between atomic planes, and chose the gap. Its lowest route gave the free path's starts. The plane waves faded out smoothly about a cutoff of 330 eV, with Gaussian smearing of 0.2 eV, and energies are taken to zero width. It was relaxed on 7×5×2 k-points, and its energy is on 12×9×2. The DFT code's search for lower electronic states ran on each final structure, on the coarser mesh, and included magnetic ones. PBEsol, RPBE and LDA repeated the highest points as single points on r²SCAN's structures, at 300, 300 and 300 eV. The structures were scaled by 0.998 for PBEsol, 1.011 for RPBE and 0.992 for LDA, which brings the pure host to that functional's own volume. There is no spin–orbit coupling, and no vibration or temperature. Neighbours are listed out to 3.11 Å, or to 1.22 times the nearest one's distance if that is more.", "known_errors": "The energy of slip hasn't been checked against measurements. Cells half as long again moved six curves' tops by 0.3% on average. A search on a wider grid, with about four times the points, found no lower unbroken path for any of 20 curves drawn at random.", "geometry_r2SCAN": {"vector_in_the_printed_cells_ang": [0.0, 6.558, 0.0], "its_length_ang": 6.558, "gap_between_the_atomic_planes_ang": 0.656}, "straight_path": {"highest_energy_mJ_per_m2": {"r2SCAN": 3077, "PBEsol": 3216, "RPBE": 2802, "LDA": 3253}, "agreement": "The methods agree on the sign. They span 451, or 15% of their mean size.", "its_share_of_the_vector": 0.23, "steepest_slope_r2SCAN_GPa": 38.25, "curve_r2SCAN": {"share_of_the_vector": [0.062, 0.125, 0.188, 0.23, 0.25, 0.312, 0.375, 0.438, 0.5], "energy_mJ_per_m2": [742, 2230, 2989, 3077, 3071, 2955, 2755, 2567, 2494], "restoring_stress_GPa": [33.82, 31.35, 7.08, 0.47, -1.14, -4.03, -5.12, -3.42, 0.0], "expansion_along_the_normal_ang": [0.03, 0.28, 0.74, 0.92, 0.96, 0.96, 0.89, 0.84, 0.82], "shortest_distance_across_the_plane_ang": ["Si–Si 2.30", "Si–Si 2.28", "Si–Si 2.37", "Si–Si 2.38", "Si–Si 2.37", "Si–Si 2.35", "Si–Si 2.35", "Ta–Si 2.40", "Ta–Si 2.49"]}, "at_the_highest_point_r2SCAN": {"on_the_coarser_mesh_mJ_per_m2": 3090, "nearest_inequivalent_atoms": [{"element": "Si", "height_ang": -1.49, "neighbours_ang": "1 Si at 2.376, 1 Si at 2.517, 1 Ta at 2.571, 1 Ta at 2.592, 1 Ta at 2.706, 1 Si at 2.781, 1 Ta at 2.808", "bader_charge_e": -0.48}, {"element": "Si", "height_ang": -1.48, "neighbours_ang": "1 Si at 2.520, 1 Ta at 2.569, 1 Ta at 2.592, 1 Ta at 2.721, 1 Si at 2.777, 1 Ta at 2.822, 1 Si at 3.066", "bader_charge_e": -0.5}, {"element": "Ta", "height_ang": -0.98, "neighbours_ang": "1 Si at 2.416, 2 Si at 2.570, 2 Si at 2.601, 1 Si at 2.696", "bader_charge_e": 0.87}, {"element": "Si", "height_ang": 0.79, "neighbours_ang": "1 Si at 2.376, 1 Si at 2.514, 1 Ta at 2.621, 1 Ta at 2.742, 1 Si at 2.802, 1 Ta at 2.842", "bader_charge_e": -0.33}, {"element": "Si", "height_ang": 0.98, "neighbours_ang": "1 Ta at 2.416, 1 Si at 2.483, 1 Ta at 2.523, 1 Si at 2.624, 1 Ta at 2.647, 1 Ta at 2.751", "bader_charge_e": -0.56}, {"element": "Si", "height_ang": 1.29, "neighbours_ang": "1 Si at 2.483, 1 Si at 2.514, 2 Ta at 2.663, 2 Si at 2.874, 1 Ta at 2.974, 1 Si at 3.066", "bader_charge_e": -0.36}], "cell_ang": [[4.776, 0.0, 0.0], [0.0, 6.558, 0.0], [-2.388, 1.508, 21.597]], "atoms_ang": ["Si 3.641 1.093 0.547", "Si 1.136 5.465 0.547", "Si 0.000 3.279 1.206", "Ta 1.194 1.093 1.953", "Ta 3.582 5.465 1.953", "Si 2.388 3.279 2.700", "Si 3.524 1.093 3.385", "Si 1.253 5.465 3.375", "Ta 0.000 3.279 4.015", "Si 1.253 1.093 4.686", "Si 3.524 5.465 4.705", "Si 2.388 3.279 5.282", "Ta 3.582 1.093 6.087", "Ta 1.194 5.465 6.073", "Si 0.000 3.279 6.949", "Si 1.136 1.093 7.464", "Si 3.641 5.465 7.479", "Ta 2.388 3.279 7.978", "Si 3.641 2.601 9.930", "Si 1.136 6.974 9.742", "Si 0.000 4.788 10.245", "Ta 1.194 2.601 11.187", "Ta -1.194 6.974 11.188", "Si 2.388 4.788 11.845", "Si -1.253 2.601 12.552", "Si 1.253 6.974 12.541", "Ta 0.000 4.788 13.219", "Si 1.253 2.601 13.865", "Si -1.253 6.974 13.861", "Si 2.388 4.788 14.491", "Ta -1.194 2.601 15.293", "Ta 1.194 6.974 15.285", "Si 0.000 4.788 16.033", "Si 1.136 2.601 16.691", "Si -1.136 6.974 16.691", "Ta 2.388 4.788 17.352", "Si -1.136 2.601 18.006", "Si 1.136 6.974 18.005", "Si 0.000 4.788 18.661", "Ta 1.194 2.601 19.419", "Ta -1.194 6.974 19.419", "Si 2.388 4.788 20.172", "Si -1.253 2.601 20.830", "Si 1.253 6.974 20.830", "Ta 0.000 4.788 21.485"]}}, "free_path": "It leapt 1.8 Å sideways between two points, past a ridge that wasn't calculated, so it gives no barrier.", "perfect_crystal_r2SCAN": {"space_group": "P6_222 (180)", "unstrained_cell_to_which_the_indices_refer": {"a_ang": 4.776, "b_ang": 4.776, "c_ang": 6.558, "alpha": 90.0, "beta": 90.0, "gamma": 120.0}, "bulk_modulus_at_fixed_shape_and_sites_GPa": 196, "atoms": [{"element": "Si", "neighbours_ang": "2 Si at 2.549, 2 Ta at 2.603, 1 Si at 2.622, 2 Ta at 2.724, 1 Ta at 2.825, 2 Si at 2.828", "bader_charge_e": -0.47}, {"element": "Ta", "neighbours_ang": "4 Si at 2.603, 4 Si at 2.724, 2 Si at 2.825", "bader_charge_e": 0.94}]}, "run_times": ["r²SCAN relaxation of the perfect crystal, in the DFT code (9 atoms): 55 s on 8 vCPUs (AMD EPYC).", "a search of paths of slip on the learned potential PET-MAD (27 atoms): 102 s on 16 vCPUs (AMD EPYC).", "r²SCAN single points of the perfect crystal, in the DFT code (45 atoms): 299 s on 8 vCPUs (AMD EPYC).", "r²SCAN relaxations and single points along a slip, in the DFT code, 25 runs (45 atoms): 252 to 682 s each on 16 vCPUs (AMD EPYC).", "PBEsol search for the perfect crystal's volume, in the DFT code (9 atoms): 19 s on 8 vCPUs (AMD EPYC).", "PBEsol single points on r²SCAN's structures, in the DFT code (45 atoms): 334 s on 16 vCPUs (AMD EPYC).", "RPBE search for the perfect crystal's volume, in the DFT code (9 atoms): 19 s on 8 vCPUs (AMD EPYC).", "RPBE single points on r²SCAN's structures, in the DFT code (45 atoms): 258 s on 16 vCPUs (AMD EPYC).", "LDA search for the perfect crystal's volume, in the DFT code (9 atoms): 14 s on 8 vCPUs (AMD EPYC).", "LDA single points on r²SCAN's structures, in the DFT code (45 atoms): 300 s on 16 vCPUs (AMD EPYC)."]}